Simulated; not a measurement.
{"subject": "Segregation of In to the Σ5 (001) twist boundary of Mo (bcc)", "series": ["Guests at the Σ5 (001) twist boundary of Mo (bcc), in which the guest changes", "In at the grain boundaries of Mo (bcc), in which the boundary changes", "In at the Σ5 (001) twist boundary of bcc metals, in which the host changes"], "method": "Plane-wave PAW r²SCAN, at a cutoff of 450 eV, with no spin–orbit coupling, zero-point energy or entropy. The periodic cell has 164 sites and one guest for every 0.99 nm² of the boundary, 10.0 Å from its images. Its size is fixed, and its second boundary, whose atoms are held, is 13.1 Å away. The learned potential PET-MAD proposed forms at the boundary from 29 starts. r²SCAN relaxed 7 of those forms, mostly the likeliest to be lowest. The perfect crystal, in a cell of 128 sites, was searched likewise. The starts had the guest both on sites and in holes, and an atom that it replaces goes to the perfect crystal. The boundary has more symmetry than the whole cell, so some of the forms that were relaxed may be near copies. Only the lowest of any that match is listed. A guest beside a vacancy wasn't tried, and a large one may lie lower there. Relaxations ran to 0.015 eV/Å, looser than the program's default, on 4 k-points with a Gaussian smearing of 0.25 eV. Each energy is a single point on 22 k-points, at a smearing of 0.15 eV, with a search for lower electronic states, extrapolated to no smearing. In those the program solves a few k-points and interpolates to the rest, which isn't its default, and the search's trials take a coarser mesh. The other cells' meshes are about as dense. The other methods are such single points on r²SCAN's lowest structures, scaled to their own volume of Mo: PBEsol (300 eV, lengths × 0.9932) and RPBE (300 eV, lengths × 1.008). Neighbours are an element's atoms up to 1.25 times as far as its nearest. A segregation energy is a form's energy less that of the guest's lowest form in the perfect crystal, so a negative one means that the boundary binds it. Whether the guest would dissolve or precipitate isn't tested.", "known_errors": "In our tests on 14 cases in metals, twice the area moved the lowest segregation energy by 0.04 eV on average (6% of the mean size, and at most 0.20 eV), and the change in the work of separation by 0.05 eV on average (5% of the mean size, and at most 0.39 eV). Harder searches on other potentials found a form over 0.05 eV lower, in the bulk or at the boundary, in none of 40 random cases, and on the faces in 1 of 40.", "lab_check": "This sort missed its lab check, of segregation energies in metals. Differences between guests' enthalpies in one metal were off by 0.43 eV, or 139% of their measured size. The median of three of our higher-energy boundaries stood for a polycrystal. Ours is the lowest site's energy at 0 K, while a measurement is made hot, and averages over many sites.", "clean_boundary": {"method": "r²SCAN", "crystal": "bcc", "sigma": 5, "disorientation_deg": 36.87, "energy_J_m2": 2.285, "excess_volume_A": 0.18, "work_of_separation_J_m2": 4.71, "roomiest_hole_radius_A": 2.09, "roomiest_hole_radius_in_the_bulk_A": 1.76, "repeat_in_coincidence_cells": 1, "found_by": "A search of 1,030 trials on interatomic potentials, ranked by the learned PET-MAD, varied the grains' slide, the boundary's number of atoms and its repeat, at the crystal's composition. r²SCAN relaxed the lowest candidates, and this is the lowest of those that ended soundly, or the simplest that ties with it. Another form lies within 3% of its energy."}, "in_the_perfect_crystal": [{"form": "in place of Mo", "r²SCAN": {"site_without_the_guest": {"neighbours": "14 Mo at a mean 2.91 Å", "Voronoi_volume_A3": 15.6}, "guest_to_neighbours_A": {"Mo": [2.8, 2.8, 2.81, 2.81, 2.81, 2.81, 2.81, 2.81, 3.13, 3.13, 3.13, 3.13, 3.13, 3.13]}, "guest_Voronoi_volume_A3": 16.5, "largest_move_of_the_host_A": 0.08, "guest_Bader_charge_e": -0.07}}], "at_the_boundary": [{"form": "in place of Mo, on the plane (the roomiest site)", "r²SCAN": {"site_without_the_guest": {"neighbours": "12 Mo at a mean 2.93 Å", "Voronoi_volume_A3": 17.3}, "guest_to_neighbours_A": {"Mo": [2.76, 2.76, 2.9, 2.9, 2.92, 2.93, 2.95, 2.95, 3.05, 3.05, 3.25, 3.25]}, "guest_Voronoi_volume_A3": 18.3, "largest_move_of_the_host_A": 0.15, "guest_Bader_charge_e": -0.03, "segregation_energy_eV": -0.75}}, {"form": "in place of Mo, 1.7 Å from the plane", "r²SCAN": {"site_without_the_guest": {"neighbours": "9 Mo at a mean 2.83 Å", "Voronoi_volume_A3": 17.0}, "guest_off_that_site_A": 0.35, "guest_to_neighbours_A": {"Mo": [2.74, 2.76, 2.76, 2.87, 2.88, 2.89, 2.98, 3.05, 3.09, 3.09, 3.26, 3.28, 3.4]}, "guest_Voronoi_volume_A3": 18.1, "largest_move_of_the_host_A": 0.21, "guest_Bader_charge_e": -0.05, "segregation_energy_eV": -0.6}}, {"form": "in place of Mo, 1.9 Å from the plane", "r²SCAN": {"site_without_the_guest": {"neighbours": "11 Mo at a mean 2.83 Å", "Voronoi_volume_A3": 15.9}, "guest_to_neighbours_A": {"Mo": [2.63, 2.72, 2.77, 2.85, 2.9, 2.91, 2.97, 2.99, 3.06, 3.07, 3.16, 3.18]}, "guest_Voronoi_volume_A3": 17.6, "largest_move_of_the_host_A": 0.4, "guest_Bader_charge_e": -0.15, "segregation_energy_eV": -0.54}}, {"form": "in place of Mo, 1.9 Å from the plane (the tightest site)", "r²SCAN": {"site_without_the_guest": {"neighbours": "13 Mo at a mean 2.87 Å", "Voronoi_volume_A3": 15.3}, "guest_to_neighbours_A": {"Mo": [2.78, 2.78, 2.79, 2.79, 2.79, 2.79, 2.8, 2.8, 3.04, 3.05, 3.09, 3.25, 3.25]}, "guest_Voronoi_volume_A3": 16.6, "largest_move_of_the_host_A": 0.18, "guest_Bader_charge_e": -0.18, "segregation_energy_eV": -0.21}}], "lowest_form": {"segregation_energy_eV": {"r²SCAN": -0.75, "PBEsol": -0.69, "RPBE": -0.73}, "agreement": "The methods agree on the sign. In r²SCAN, PBEsol and RPBE the boundary binds the guest. They span 0.06 eV, or 8% of the largest."}, "cohesion": {"method": "The cell is parted at the weakest cut that was found for the clean boundary (others may be as weak) by 13 Å of vacuum, with a dipole correction, and relaxed. The change in the work of separation is the guest's energy on the faces less that in its lowest form at the boundary (Rice and Wang's measure), so a positive one strengthens it and a negative one embrittles it. This is ideal brittle parting, with no plasticity, and it matters only as far as the guest gathers there. r²SCAN relaxed 4 of the potential's forms on the faces.", "lab_check": "This sort passed its lab check, of the sign of a guest's effect on cohesion in metals. Most of those measurements are loose, and the size of the change is unchecked.", "doubts": ["Some of these results are doubtful; see the notes after them."], "with_the_guest_in_its_lowest_form_on_or_just_under_either_face": {"form": "in place of Mo, 0.5 Å beyond the outermost plane of a face", "r²SCAN": {"site_without_the_guest": {"neighbours": "8 Mo at a mean 2.83 Å"}, "guest_off_that_site_A": 0.53, "guest_to_neighbours_A": {"Mo": [2.93, 2.94, 2.95, 2.96, 3.09, 3.1, 3.19, 3.19, 3.46]}, "largest_move_of_the_host_A": 0.18, "guest_Bader_charge_e": -0.14, "change_in_work_function_eV": -0.17, "segregation_energy_eV": -2.69}, "change_in_work_of_separation_eV_per_guest": {"r²SCAN": -1.94, "PBEsol": -2.07, "RPBE": -1.96}, "at_this_coverage": {"r²SCAN": {"J_m2": -0.31, "percent_of_the_clean_work": -6.6}}, "agreement": "The methods agree on the sign. In r²SCAN, PBEsol and RPBE it lowers the work of separation of the boundary. They span 0.13 eV, or 6% of the largest."}, "with_the_guest_left_where_that_cut_finds_it": {"form": "in place of Mo, 0.9 Å beneath the outermost plane of a face, though open to the vacuum", "r²SCAN": {"site_without_the_guest": {"neighbours": "8 Mo at a mean 2.79 Å"}, "guest_off_that_site_A": 0.52, "guest_to_neighbours_A": {"Mo": [2.87, 2.9, 2.96, 3.0, 3.02, 3.11, 3.16, 3.17, 3.18, 3.52]}, "largest_move_of_the_host_A": 0.49, "guest_Bader_charge_e": -0.02, "change_in_work_function_eV": 0.03, "segregation_energy_eV": -2.18}, "change_in_work_of_separation_eV_per_guest": {"r²SCAN": -1.43, "PBEsol": -1.47, "RPBE": -1.42}, "at_this_coverage": {"r²SCAN": {"J_m2": -0.23, "percent_of_the_clean_work": -4.9}}, "agreement": "The methods agree on the sign. In r²SCAN, PBEsol and RPBE it lowers the work of this parting, which isn't the easiest. They span 0.05 eV, or 3% of the largest."}, "notes_on_the_results": {"doubts": ["The host's moves on the faces count from a stored cell, which moves by up to 0.5 Å with no guest."]}}, "structure": {"about": "The lowest form at the boundary, relaxed in r²SCAN, in Å, from the guest outwards. The boundary is normal to z.", "cell": [[9.964, 0.0, 0.0], [0.0, 9.964, 0.0], [-1.984, 1.984, 26.197]], "atoms": "In 0.00 0.00 0.00; Mo 1.69 -0.89 1.99; Mo -0.88 1.69 -1.99; Mo -1.72 -1.50 -1.78; Mo -1.49 -1.73 1.78; Mo -2.86 0.43 -0.41; Mo 0.44 -2.86 0.41; Mo 0.59 2.10 1.99; Mo 2.10 0.59 -1.99; Mo 2.83 1.05 0.41; Mo 1.05 2.83 -0.41; Mo -2.30 1.25 1.92; Mo 1.25 -2.30 -1.92; Mo -0.35 0.12 3.43; Mo 0.12 -0.35 -3.44; Mo -1.87 3.29 -0.05; Mo 3.30 -1.88 0.06; Mo -2.09 -3.89 0.39; Mo -3.89 -2.09 -0.39; Mo 1.13 2.68 -3.42; Mo 2.68 1.13 3.42; Mo -2.86 0.62 -3.42; Mo 0.62 -2.86 3.42; Mo -1.36 3.15 3.43; Mo -3.34 -0.86 3.41; Mo 3.15 -1.36 -3.43; Mo -0.86 -3.34 -3.42; Mo -3.77 2.71 -1.94; Mo 2.72 -3.77 1.94; Mo 4.76 0.00 1.72; Mo -0.01 4.77 -1.72; Mo 3.27 3.47 -1.73; Mo 3.48 3.27 1.74; Mo -4.62 2.20 0.38; Mo 2.21 -4.63 -0.39; Mo 4.93 -0.18 -1.70; Mo -0.19 4.94 1.71; Mo -1.84 3.64 -3.44; Mo 3.64 -1.84 3.44; Mo -0.86 1.65 -5.02; Mo 1.65 -0.86 5.02; Mo -1.35 -1.85 4.96; Mo -1.85 -1.35 -4.96; Mo 2.12 0.65 -5.01; Mo 0.65 2.12 5.01; Mo 1.65 4.12 3.43; Mo -3.83 -2.30 -3.40; Mo -2.30 -3.83 3.40; Mo 4.12 1.65 -3.44; Mo -2.34 1.14 4.99; Mo 1.14 -2.34 -4.99; Mo -4.40 -2.95 1.93; Mo -2.95 -4.41 -1.93; Mo -3.34 4.14 1.95; Mo 4.14 -3.34 -1.95; Mo -4.37 2.12 3.39; Mo 2.12 -4.37 -3.39; Mo 0.14 -0.34 -6.56; Mo -0.34 0.13 6.56; Mo -3.84 2.65 -5.00; Mo 2.65 -3.84 5.00; Mo 3.63 3.13 4.95; Mo 3.13 3.62 -4.95; Mo -4.91 -4.91 0.00; Mo 5.12 -0.34 -4.95; Mo -0.34 5.12 4.95; Mo 1.13 2.64 -6.56; Mo 2.64 1.13 6.56; Mo 0.65 -2.85 6.55; Mo -2.85 0.64 -6.55; Mo -4.32 -2.86 5.00; Mo -2.86 -4.33 -5.00; Mo -5.32 0.14 4.95; Mo 0.14 -5.32 -4.95; Mo 4.12 -3.34 -5.01; Mo -3.34 4.12 5.01; Mo -1.35 3.13 6.56; Mo 3.13 -1.35 -6.56; Mo -3.34 -0.86 6.55; Mo -0.86 -3.34 -6.55; Mo 5.10 4.64 -3.43; Mo 4.64 5.10 3.43; Mo -1.85 3.64 -6.56; Mo 3.64 -1.86 6.56; Mo 1.65 4.12 6.56; Mo 4.12 1.64 -6.56; Mo -3.85 -2.34 -6.55; Mo -2.34 -3.85 6.55; Mo -4.33 2.13 6.54; Mo 2.13 -4.34 -6.54; Mo -0.86 1.65 -8.16; Mo 1.66 -0.86 8.16; Mo -1.34 -1.85 8.10; Mo -1.85 -1.35 -8.10; Mo 2.13 0.64 -8.16; Mo 0.64 2.13 8.16; Mo -2.34 1.13 8.12; Mo 1.13 -2.34 -8.12; Mo -3.85 2.64 -8.12; Mo 2.64 -3.85 8.12; Mo 3.13 3.64 -8.10; Mo 3.64 3.13 8.10; Mo -0.35 5.13 8.11; Mo 5.13 -0.35 -8.11; Mo -4.34 -2.85 8.16; Mo -2.85 -4.34 -8.16; Mo -5.33 0.14 8.11; Mo 0.14 -5.33 -8.11; Mo 0.15 -0.31 -9.71; Mo -0.31 0.14 9.71; Mo 4.12 -3.33 -8.16; Mo -3.33 4.12 8.16; Mo 5.12 -5.32 -6.57; Mo -5.32 5.12 6.57; Mo 1.13 2.60 -9.70; Mo 2.60 1.13 9.70; Mo -2.83 0.64 -9.68; Mo 0.64 -2.83 9.69; Mo 3.13 -1.35 -9.69; Mo -1.35 3.13 9.69; Mo -0.88 -3.34 -9.69; Mo -3.34 -0.88 9.69; Mo -1.85 3.63 -9.69; Mo 3.64 -1.85 9.70; Mo 1.65 4.10 9.69; Mo 4.10 1.65 -9.69; Mo -3.85 -2.38 -9.70; Mo -2.38 -3.85 9.70; Mo -4.34 2.15 9.68; Mo 2.15 -4.34 -9.68; Mo -1.85 -1.35 -11.15; Mo -1.35 -1.85 11.15; Mo 1.03 -2.41 -11.17; Mo -2.41 1.03 11.17; Mo -1.01 1.79 -11.37; Mo 1.79 -1.01 11.37; Mo 2.29 0.49 -11.37; Mo 0.49 2.28 11.37; Mo -3.95 2.57 -11.17; Mo 2.57 -3.95 11.17; Mo 3.13 3.63 -11.15; Mo 3.63 3.13 11.15; Mo -5.29 5.13 9.71; Mo 5.13 -5.29 -9.71; Mo 5.23 -0.29 -11.18; Mo -0.29 5.23 11.18; Mo 0.24 -5.27 -11.18; Mo -5.27 0.24 11.18; Mo 3.97 -3.19 -11.37; Mo -3.19 3.97 11.37; Mo -2.70 -4.49 -11.37; Mo -4.49 -2.70 11.37; Mo 0.08 -0.11 -12.71; Mo -0.11 0.08 12.71; Mo 1.20 2.39 -12.71; Mo 2.39 1.19 12.71; Mo -2.77 0.22 -13.10; Mo -0.94 -2.92 -13.10; Mo -3.79 -2.59 -12.71; Mo -2.59 -3.79 12.71; Mo 4.05 2.06 -13.10; Mo 2.21 -4.76 -13.10; Mo 5.06 -5.09 -12.71; Mo -5.09 5.06 12.71"}, "run_times": ["relaxations with the learned potential PET-MAD, which propose the guest's sites, 3 runs (128 to 164 atoms): 96 to 278 s each on 16 vCPUs (AMD EPYC).", "r²SCAN relaxation, 4 runs (128 to 129 atoms): 177 to 391 s each on 8 vCPUs (AMD EPYC).", "r²SCAN single point, with a search for lower electronic states, in the DFT code, 9 runs (128 to 164 atoms): 340 to 3,198 s each on 16 vCPUs (AMD EPYC, AMD EPYC 9755, Intel Xeon).", "r²SCAN single point, with a search for lower electronic states, in the DFT code, 2 runs (128 to 164 atoms): 39 to 82 s each on one H200.", "PBEsol stresses of the perfect crystal, for its lattice, in the DFT code (1 atoms): 5 s on 16 vCPUs (AMD EPYC).", "PBEsol single point, with a search for lower electronic states, in the DFT code, 2 runs (128 atoms): 144 to 179 s each on 16 vCPUs (AMD EPYC).", "RPBE stresses of the perfect crystal, for its lattice, in the DFT code (1 atoms): 4 s on 16 vCPUs (AMD EPYC).", "RPBE single point, with a search for lower electronic states, in the DFT code, 2 runs (128 atoms): 100 to 115 s each on 16 vCPUs (AMD EPYC).", "r²SCAN relaxation, 8 runs (164 atoms): 291 to 672 s each on 16 vCPUs (AMD EPYC, AMD EPYC 9755, Intel Xeon).", "r²SCAN relaxation, 7 runs (164 atoms): 18 to 33 s each on one H100.", "PBEsol single point, with a search for lower electronic states, in the DFT code, 3 runs (164 atoms): 30 to 37 s each on one H100.", "PBEsol single point, with a search for lower electronic states, in the DFT code, 2 runs (164 atoms): 26 to 29 s each on one H200.", "RPBE single point, with a search for lower electronic states, in the DFT code, 3 runs (164 atoms): 29 to 41 s each on one H100.", "RPBE single point, with a search for lower electronic states, in the DFT code, 2 runs (164 atoms): 26 to 32 s each on one H200.", "r²SCAN relaxation (164 atoms): 37 s on one H200.", "r²SCAN single point, with a search for lower electronic states, in the DFT code, 2 runs (164 atoms): 94 to 113 s each on one H100."]}